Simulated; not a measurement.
{"reaction": "Ru(chd)(CO)2 + Si(OH)(CH3)(OSiH3)2 → RuH(OSi(CH3)(OSiH3)2)(chd)(CO)2", "site": "Si(OH)(CH3)(OSiH3)2 stands for a silanol beside a methyl. The surface is a low-k SiOCH.", "fragment": "Ru(chd)(CO)2 is a fragment of the precursor Ru(chd)(CO)3, and the cost of making it is left out.", "what": "Oxidative addition. It breaks H–O, and makes Ru–H and Ru–O.", "abbreviations": {"chd": "1,3-cyclohexadiene, C6H8"}, "about": "In area-selective deposition, unwanted growth often starts at a few sites or flaws of the surface that should stay bare. This is one first reaction at such a site, of a precursor, a fragment of one, an inhibitor, a co-reactant or a by-product. The second reactant is a small molecule that stands for one site of a surface, and its other groups only cap the bonds that would go on into the solid. It's free in the gas, so it lacks the solid's stiffness, crowding and neighbouring sites, and a cap that bends round and binds can set a value or a trend. Each molecule is taken as a monomer, though some dimerise, as many of Al's do. The entropies and rates are those of two free molecules, so they don't give a chance of sticking to a surface. The reaction was listed by rule, so the same pair may react faster in another way, and its molecules may never have been made. A complex may be held by a cap, and needn't be the lowest. Formulas show which atoms were joined at the start, and no multiple bonds.", "method": {"program": "PySCF 2.15.1, in Gaussian basis sets with density fitting. Elements beyond Kr have scalar-relativistic core potentials, and lighter ones no relativity.", "search": "The learned potential OrbMol-v2 searched each molecule's shapes, conformers and spins. It sought the path from random guesses with the bonds half made, and by drawing the free molecules together, and followed each saddle down on both sides. Isomers of one complex are taken to interconvert freely.", "structures": "The lowest few forms of each molecule and the lowest path's saddles were relaxed in ωB97X-D3(BJ), in def2-TZVP with def2-SVP on C and H. So were that path's intermediates, and the reactants' complex and the deepest one where the potential binds them by over 34 kJ/mol, in one whole spin. That functional also gave the harmonic vibrations (by finite differences), the dipoles, the Mayer bond orders and the Hirshfeld charges, whose free atoms are spherical, spin-restricted Hartree–Fock ones.", "energies": "Single points on those structures in def2-TZVPD, with no counterpoise correction. ωB97M-V is the main method, and each molecule has the spin that is lowest in it. Open shells are unrestricted, and so is a singlet saddle, pair's complex or molecule with a partly filled d shell, where ωB97X-D3(BJ) finds that lower. Those states were tested for stability only in that functional, from which the others start. The d⁰ molecules of Cr, Ru and Os were tested too, unless a doubt says otherwise, but are taken as open shells only where all four functionals prefer that by 8 kJ/mol or more, since exact exchange favours it. Other singlet molecules are restricted and untested. r²SCAN has no exact exchange, and usually puts barriers too low. Spin–orbit coupling is left out, but for the levels of free O, OH and halogen atoms, which are from separate first-order PBE0 runs in our DFT code.", "thermal_terms": "Ideal gases at 1 bar, of rigid rotors with unscaled harmonic vibrations, each in one conformer. The entropy of modes under about 100 cm⁻¹ is damped by Grimme's formula. All the methods share these terms.", "rates": "Transition-state theory from the free reactants over each saddle, with Eckart's tunnelling. That is in series with their meeting, as hard spheres 5 Å across, and with the products' parting, by detailed balance with such a meeting (or for a single product, with its falling apart at kT/h). They're forward rates, in the limit of high pressure, with any complex in a steady state. An error of 10 kJ/mol changes one eightfold at 300 °C. The shared entropies' error can be tenfold too, and isn't in the spread."}, "known_errors": ["Against measurements on small molecules, ωB97M-V missed three of our five marks. Its reaction enthalpies are off by 7 kJ/mol on average (8%) in 27 cases with no transition metal, which passed, and by 20 (24%) in 14 with one, which missed. Its 16 rates of abstraction are off threefold on average, which passed. Its 12 other rates are off twentyfold, and their changes between like cases by 106%, which missed. The worst are its only two of transition metals: Ti(NMe2)4 with NH3 is ten million times too slow, for no known reason, and Fe(CO)4 with H2, which changes spin, 20,000 times too fast. Its 20 activation energies are off by 7 kJ/mol (42%), which missed. In that order CCSD(T), which lacks that Ti case, is off by 6%, 16%, elevenfold, eightfold and 21%. Four more cases have no calculated rate. Nearly all the rates are of silanes and germanes, and none is of Mo, W, Ru, Rh or Ir, nor of an exchange between centres, a silylation, an addition to an oxo or a transfer of O.", "In 47 random cases with a rate, most of them small, a separate search from other random starts gave one over ten times higher in 1 (2%), by 300,000 times, and over ten times lower in 2.", "DFT refines only the potential's lowest saddle for a stage, unless that fails. ", "No site's model was checked against a measurement on a surface. So a small difference between two sites may be chance."], "molecules": {"Ru(chd)(CO)2": {"spin": "singlet", "charges_e": ["Ru +0.30"], "dipole_D": 2.56, "symmetry_number": 1}, "Si(OH)(CH3)(OSiH3)2": {"spin": "singlet", "reacting_bonds": ["H–O 0.96 Å, order 0.93"], "dipole_D": 0.54, "symmetry_number": 1}, "RuH(OSi(CH3)(OSiH3)2)(chd)(CO)2": {"spin": "singlet", "reacting_bonds": ["Ru–H 1.59 Å, order 0.75", "Ru–O 2.07 Å, order 0.56"], "charges_e": ["Ru +0.32"], "dipole_D": 4.68, "symmetry_number": 1}}, "the_parted_bond_in_the_product": "H–O 2.64 Å, order 0.00", "reaction_enthalpy_at_298_K_kJ_mol": {"ωB97M-V": -62.6, "PW6B95-D3(BJ)": -49.4, "PBE0-D3(BJ)": -48.9, "r²SCAN-D4": -56.6, "range": "13.7 kJ/mol, 25% of their mean size", "signs": "agree"}, "of_which_zero_point_kJ_mol": 5.4, "reaction_entropy_at_298_K_J_mol_K": -230.7, "ωB97M-V_reaction_free_energy_at_1_bar_kJ_mol": {"100 °C": 23.7, "200 °C": 46.8, "300 °C": 69.8, "400 °C": 92.7}, "paths": [{"whole_spin": "singlet", "tries": 336, "path": "The lowest found. A lower one may exist.", "stages": [{"saddle_between": "the reactants' complex and the product, by descents on the potential, whose saddle is like this one", "imaginary_mode_cm-1": "1154i", "enthalpy_over_the_free_reactants_at_298_K_kJ_mol": {"ωB97M-V": 57.0, "PW6B95-D3(BJ)": 67.9, "PBE0-D3(BJ)": 66.5, "r²SCAN-D4": 54.2, "range": "13.7 kJ/mol, 22% of their mean size", "signs": "agree"}, "of_which_zero_point_kJ_mol": -5.7, "entropy_at_298_K_J_mol_K": -220.5, "parting": ["H–O 1.48 Å, order 0.20"], "forming": ["Ru–H 1.60 Å, order 0.61", "Ru–O 2.17 Å, order 0.42"], "charge_on_the_first_reactants_atoms_e": 0.33, "structure_Å": "Ru 0.00 0.00 0.00; C 1.01 1.42 1.22; H 1.38 1.14 2.20; C -0.34 1.87 1.02; H -1.06 1.88 1.85; C -0.72 2.07 -0.33; H -1.79 2.18 -0.52; C 0.22 2.77 -1.30; H -0.11 2.57 -2.33; H 0.12 3.86 -1.16; C 1.67 2.31 -1.08; H 2.31 3.17 -0.80; H 2.10 1.91 -2.02; C 1.75 1.25 0.00; H 2.73 0.77 0.10; C 0.96 -1.57 0.49; O 1.60 -2.47 0.79; C 0.12 -0.35 -1.96; O 0.27 -0.51 -3.07; C -4.21 -2.51 0.22; H -4.17 -2.77 1.28; H -4.93 -1.69 0.09; H -4.57 -3.38 -0.35; Si -2.53 -2.00 -0.38; O -2.02 -0.69 0.41; H -0.82 -0.55 1.26; O -2.58 -1.71 -2.00; Si -3.30 -0.54 -2.91; H -4.71 -0.35 -2.49; H -2.59 0.75 -2.76; H -3.26 -0.96 -4.33; O -1.48 -3.26 -0.22; Si -0.72 -4.24 -1.29; H 0.28 -3.48 -2.08; H -0.02 -5.30 -0.52; H -1.69 -4.87 -2.22"}]}], "rates": {"°C": [100, 200, 300, 400], "log10_rate_constant_cm3_per_molecule_and_s": {"ωB97M-V": [-25.6, -23.9, -22.8, -22.0], "PW6B95-D3(BJ)": [-27.1, -25.1, -23.8, -22.8], "PBE0-D3(BJ)": [-26.9, -25.0, -23.7, -22.7], "r²SCAN-D4": [-25.2, -23.6, -22.6, -21.8], "range": [1.9, 1.5, 1.2, 1.0]}, "ωB97M-V_log10_chance_per_collision": [-15.9, -14.4, -13.3, -12.5], "ωB97M-V_limited_at_300_°C_by": "a saddle", "ωB97M-V_tunnelling_factor_at_the_highest_saddle": [2.6, 1.8, 1.5, 1.3]}, "doubts": ["Some of these results are doubtful; see the notes after them."], "notes_on_the_results": {"doubts": ["In the product the new group has bent back and binds the metal again (Ru–H 1.71 Å, order 0.39), which lowers its enthalpy and entropy. A surface may not allow that, unless it's by a neighbouring group of the site itself.", "On the potential the singlet saddle's descent towards the products stops in a strained form, about 56 kJ/mol over them. The way between the two wasn't sought, so the barrier may be higher.", "In the product an atom bridges the metal and a Si (Si–H 1.63 Å, order 0.52), which its formula doesn't show."]}, "run_times": ["search over shapes, conformers and spins, with the learned potential OrbMol-v2, 2 runs (17 to 19 atoms): 74 to 109 s each on 4 vCPUs (AMD EPYC).", "ωB97X-D3(BJ) relaxations and vibrations, and single points in four functionals, in PySCF, 2 runs (17 to 19 atoms): 1,464 to 1,998 s each on 8 vCPUs (AMD EPYC).", "search over shapes, conformers and spins, with the learned potential OrbMol-v2 (36 atoms): 252 s on 16 vCPUs (Intel Xeon).", "ωB97X-D3(BJ) relaxations and vibrations, and single points in four functionals, in PySCF (36 atoms): 17,899 s on 32 vCPUs (Intel Xeon).", "search for a reaction's path, with the learned potential OrbMol-v2, 3 runs (36 atoms): 2,278 to 2,868 s each on 16 vCPUs (AMD EPYC).", "ωB97X-D3(BJ) saddle search and vibrations, and single points in four functionals, in PySCF (36 atoms): 9,166 s on 32 vCPUs (Intel Xeon).", "ωB97X-D3(BJ) relaxation of a complex, in PySCF (36 atoms): 3,963 s on 32 vCPUs (AMD EPYC)."]}